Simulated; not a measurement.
{"formula": "Na2GePoO6", "space_group": "P-31c", "property": "band gap", "method": {"name": "HSE06, without phonons or spin–orbit coupling, but for the values that name the coupling", "program": "dft", "known_error": "In our tests on 31 oxides and halides of Zn, Cd, Ga, In, Ge, Sn or Sb, HSE06's gap was nearly always narrower than the measured one, by 0.55 eV on average."}, "notes": ["HSE06's band edges were sought on its k-mesh, at points where the ground state's bands lie at or near their edges, and where its own levels pointed to a narrower gap. So a place that symmetry doesn't fix is usually taken from those bands, and is only rough.", "The change that spin–orbit coupling makes to the gap is from HSE06 made self-consistent with it.", "Coordinates of k are in the reciprocal axes of the conventional cell.", "The remaining notes are on the crystal's structure and ground state.", "Nearly all the compounds of Po from which the hull is built are copies of like elements' compounds, so a missing competing phase is likelier than usual."], "structure": {"cell": {"a": 5.26, "c": 10.617}, "sites": [["Na", "4f", "1/3", "2/3", 0.5391], ["Ge", "2c", "1/3", "2/3", 0.25], ["Po", "2a", 0, 0, 0.25], ["O", "12i", 0.0603, 0.355, 0.1449]], "relaxed_in": "r²SCAN", "starting_structure": "a guess, made by putting other elements into another crystal's structure, with its cell estimated from like compounds, by learned potentials and a fit to DFT's volumes"}, "values": {"band_gap_eV": 2.92, "gap_type": "indirect", "valence_top_at": "near k = (0.33, −0.17, 0.33)", "conduction_bottom_at": "Γ", "least_direct_gap_eV": 2.96, "least_direct_gap_at": "Γ", "band_gap_with_spin_orbit_eV": 2.95, "least_direct_gap_with_spin_orbit_eV": 2.99}, "ground_state": {"method": "r²SCAN", "program": "dft", "energy_above_hull_meV_per_atom": 21, "band_gap_eV": 1.9, "band_gap_with_spin_orbit_eV": 1.94, "magnetic_order": "none"}, "run_times": {"this_property": ["HSE06 single point with band energies, 2 runs (20 atoms): 57 s (48 k-points, bands at 3 k-points) and 61 s (32 k-points, bands at 2 k-points) on 16 vCPUs (Intel Xeon).", "HSE06+SOC single point with band energies (20 atoms, 32 k-points, bands at 2 k-points): 4.5 min on 32 vCPUs (Intel Xeon).", "Together these used 2.9 vCPU-hours."]}}